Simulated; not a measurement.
{"series": "Adsorption of GaMe3 on bare HfO₂", "what_changes": "its form and face", "about": "These values are gathered from the members' own records, and the series may have further members that aren't given here. A pair of members is compared in the methods that have both. The methods disagree on it if two put it in opposite orders, each by more than any stated margin, and it's otherwise too close to tell if one is within that margin. Signs are counted likewise. A percentage is null where the mean size is within the margin. Agreement between methods doesn't show that they're right.", "quantities": [{"quantity": "adsorption energy, in eV", "methods_and_checks": ["Plane-wave PAW DFT, with one adsorbate in a periodic slab's cell. A learned potential proposed the poses, r²SCAN+rVV10 relaxed the best, and the other functionals took its lowest structure, which they relaxed again on metals and left as it was elsewhere, so another form may be lower in them. Each value is for the lowest structure found in which the adsorbate stays whole, counted from the clean slab and the free adsorbate, and is negative for binding. A member that reacted in every start, or in effect in its lowest structure, is missing. Reactions weren't searched for and no barrier was calculated, so a member with no remark on a lower product may be only metastable too. Members can also differ in their cell, as each one's coverage shows, and unlike surfaces in their slab's thickness and in how fully they're ended."], "members": [{"member": "bare monoclinic HfO₂(-111)", "note": "0.8 per nm²; Ga bonded to the surface's O at 1.94 Å; its class is unchecked against measurements", "r²SCAN+rVV10": -1.6, "rev-vdW-DF2": -1.21, "RPBE-D3": -1.09, "HSE06-D3": -1.68, "ωB97M-V": -1.62}, {"member": "bare monoclinic HfO₂(001)", "note": "0.9 per nm²; C bonded to the surface's Hf at 2.50 Å; counted from a metastable form of the clean slab; its class is unchecked against measurements", "r²SCAN+rVV10": -1.67, "rev-vdW-DF2": -1.22, "RPBE-D3": -1.07, "HSE06-D3": -1.72, "ωB97M-V": -1.64}, {"member": "bare amorphous HfO₂", "note": "0.8 per nm²; Ga bonded to the surface's O at 2.00 Å; its class is unchecked against measurements", "r²SCAN+rVV10": -1.82, "rev-vdW-DF2": -1.45, "RPBE-D3": -1.3, "HSE06-D3": -1.88, "ωB97M-V": -1.83}], "agreement": {"margin": 0.05, "all methods": {"on_each_member's_sign": {"agree": 3, "disagree": 0}, "on_each_pair's_order": {"agree": 2, "disagree": 0, "too_close_to_tell": 1}}, "rev-vdW-DF2 against r²SCAN+rVV10": {"on_each_member's_sign": {"agree": 3, "disagree": 0}, "on_each_pair's_order": {"agree": 2, "disagree": 0, "too_close_to_tell": 1}, "mean_difference": 0.403, "mean_absolute_difference_as_percent_of_the_mean_size": 23.8, "mean_absolute_difference_in_changes_between_members_as_percent_of_their_mean_size": 36.4}, "RPBE-D3 against r²SCAN+rVV10": {"on_each_member's_sign": {"agree": 3, "disagree": 0}, "on_each_pair's_order": {"agree": 2, "disagree": 0, "too_close_to_tell": 1}, "mean_difference": 0.543, "mean_absolute_difference_as_percent_of_the_mean_size": 32.0, "mean_absolute_difference_in_changes_between_members_as_percent_of_their_mean_size": 40.9}, "HSE06-D3 against r²SCAN+rVV10": {"on_each_member's_sign": {"agree": 3, "disagree": 0}, "on_each_pair's_order": {"agree": 2, "disagree": 0, "too_close_to_tell": 1}, "mean_difference": -0.0633, "mean_absolute_difference_as_percent_of_the_mean_size": 3.7, "mean_absolute_difference_in_changes_between_members_as_percent_of_their_mean_size": 13.6}, "ωB97M-V against r²SCAN+rVV10": {"on_each_member's_sign": {"agree": 3, "disagree": 0}, "on_each_pair's_order": {"agree": 2, "disagree": 0, "too_close_to_tell": 1}, "mean_difference": 0.0, "mean_absolute_difference_as_percent_of_the_mean_size": 1.2, "mean_absolute_difference_in_changes_between_members_as_percent_of_their_mean_size": 22.7}}}]}